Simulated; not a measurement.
{"film": "amorphous In–Ga–Zn oxide (In:Ga:Zn = 4:2:3)", "defect": "a doubly ionised oxygen vacancy", "series": "Oxygen vacancies in whole cells of amorphous In–Ga–Zn oxides, from film to film", "method": "Plane-wave PAW DFT in our DFT code, at the one k-point (¼, ¼, ¼) and at the film's own fixed lattice. r²SCAN found the structures, with the middle of a smooth cutoff at 330 eV in the searches and then at 540 eV. HSE06, DD-PBE0 and HISS are single points at those structures, at 510 eV. DD-PBE0 has 1/ε∞ = 0.267 of exact exchange, by the film's calculated ε∞, and HISS is a double range-separated hybrid. An even number of electrons was relaxed without spin, and then tested for a lower magnetic state in r²SCAN, but not in the hybrids. \"HSE06, relaxed\" has each structure converged again in HSE06. The search alone was at the k-point (½, ½, ½). A site is named by the metals about its O in the perfect film. A vacancy's site is the O's place that is left over when all O are matched to those by the least movement. The vacancy was relaxed at every O, and again with each near O halfway into it. Further starts came from a learned potential, which relaxed nine hard shakes at every O, and annealed the 16 lowest sites for 16 ps at up to 900 K. The neutral vacancy was relaxed at every O and about the lowest ionised forms, with metals drawn together, but had no anneal of its own, which may raise the level. A neutral form counts only if it keeps its electrons, though one that gives them to the conduction band may lie lower. A minimum or a hop wasn't kept if its atoms that move over 0.5 Å (16 or more, for a neutral form) form a chain across the cell, and so join their own images. A glass can relax for good when it's disturbed. So at low or limiting minima the defect was undone and the film relaxed, and any gain of over 0.05 eV was added back there, and at each minimum that is nearer to that film than to the first. That test can miss a gain, so a low site may still owe some of its depth to one. It can also find a gain that a form hadn't taken, which puts that form too high. A vacancy's O was put back in its own place and in other holes, 24 of them for the lowest sites. Hops between those minima were then tried in rounds, the likeliest to carry the flow first, by nudged elastic bands, and each saddle was converged and relaxed down both sides. It gets the lesser of their gains, and lies no lower than either. A converged elastic band also joins its own ends, at its top, and a low one that failed to was run longer, with twice the images. A band can step over a narrow saddle or a gain, or pass through a minimum or a hop that spans the cell, and so may join its ends too low. A minimum's chain across the cell was counted from the first film. But once the search had ended, up to two refused minima of charge +2 were tested further, if they lay over 0.05 eV under the lowest and had no chain as counted from a film that had relaxed for good. Each was kept if it stayed that low after more tests for a gain, and also after allowing for its change against plain vacancies in a cell four times as large. A gain that those tests found was also added back at any kept minimum that is nearer to its film than to every earlier one. The long-range barrier is the top of the lowest way that was found from a site to its own periodic image, over the cell's lowest site, without the zero-point energy. The diffusivity D is that of one defect in equilibrium on the whole periodic network, as the mean of three axes. The search aims at the lowest way in any direction, so D is often that of one channel, which repeats from cell to cell. Rates are from harmonic transition-state theory with quantum modes and no thermal expansion, times Skodje and Truhlar's tunnelling factor for a parabolic barrier. A prefactor is one saddle's rate divided by exp(−barrier/kT), so it includes the zero-point energy, which the barrier leaves out. Every method's rate has r²SCAN's prefactor, in which any other mode within 15 cm⁻¹ of zero counts as 15. The modes are the whole cell's, at the search's settings. A site's share of the time includes its vibrations' free energy, and a rate from the lowest site counts only for that site's share. Only the sites and saddles that matter most were converged at 540 eV, and have their own hybrids and modes. The rest keep the search's energies, moved as those moved on average, though a hybrid can reorder them by a few tenths of an eV. A linear fit of ours, of the hybrids' energies to interatomic distances, then picked any further minima of charge +2 that a hybrid might put under the lowest, and up to three of those were converged too. One was passed over if it lay in another relaxed film, or if its own or a neighbour's undoing showed a gain in r²SCAN, or by that fit one of over half its depth in a hybrid. No value is the fit's. It also picked saddles to converge, where their assumed heights made a hybrid's way across seem too low or too high. A step's free energy is never taken as lower than that of either end. Where unconverged minima more than halved D in that way, the weightiest were converged too. A missed hop would make D too low, and a missed deeper site too high. A real film also has rarer and deeper sites than one cell, and other defects that trap, so fewer defects should move more slowly there. A formation energy has the Fermi level at the same method's conduction edge, with the atoms at rest, counts O from ½O₂ and H from ½H₂, and has Kumagai and Oba's correction for a charge's images, as the mean over the cell's converged structures at that charge. The level is the Fermi level at which the lowest forms that were found at the two charges tie, wherever they lie in the cell. It's counted from that edge, so one in the gap is negative. D is the vacancy's, as the net flow of O that it carries, and not a tracer's. D at the edge is for the Fermi level at the conduction edge, if the ionised vacancy freely becomes the cell's lowest neutral one, which is assumed not to move. That one's hops would raise it, and a lower neutral form would lower it. It leaves out the charge +1, and the change in vibrations between those two. In, Ga and Zn count as bonded to O within 2.65, 2.35 and 2.5 Å, and to H within 2.45, 2.2 and 2.25. A bond to O is broken or made if it passes that by 0.15 Å on both sides.", "film's_making": "The film is modelled by 6 cubic, periodic and stoichiometric cells of 168 atoms, with no surface and no hydrogen of their own. A learned potential cooled each from a melt, at 10 K/ps from 1,900 to 700 K, at no pressure. 2 more of this film's cells were dropped for beginning to crystallise. r²SCAN relaxed the cells to zero pressure, though a cube keeps a shear stress of about 1 GPa, and aged them: it put a vacancy (neutral, and +2) or a proton at each O, or a hydride beside each metal atom, relaxed, undid that and relaxed again, and kept any form that was over 0.04 eV lower with no O–O or metal–metal bond. A wider search can still find lower ones. A sputtered or ALD film isn't made so, and its structure may differ.", "known_errors": "An ionised vacancy's change fills much of so small a cell, so one cell's figures are rough. In six cells of different compositions, r²SCAN's search went on with more starts at every O, about 65% more hops and a longer anneal at 1,000 K. That found a lower way across in three, by 0.10 to 0.32 eV, and moved the barrier by 0.13 eV (root mean square; 9%) and D at 300 °C by 0.9 of a decade. In 12 cells the lowest site and the two weightiest saddles were converged again in a cell eight times as large, in r²SCAN at the lower cutoff and with no new search. The heights of 19 saddles moved by 0.27 eV (root mean square; 19% of the mean barrier), and by up to 0.8, while 5 didn't converge. None of those cells was of lowered density. A minimum that is nearer to several relaxed films than to the first takes the greatest of their gains, which may be too much. At the search's own sites every method takes r²SCAN's gain, which the lowest has in about a third of the cells. Some of a site's depth in a hybrid may be a gain of the film's that r²SCAN lacks. The remaining tests were of single hops in such films. At the full cutoff and with opposite finite differences, 12 hops' r²SCAN prefactors moved by 0.08 of a decade (root mean square; 20%), but the harmonic approximation itself wasn't tested. At the same structures, 31 r²SCAN barriers differed in VASP by 0.05 eV (root mean square; 6%). Against the RPA at the same structures, 36 barriers of defects with H were on average 12% lower in r²SCAN, and 7 to 8% in HSE06 and DD-PBE0, while HISS's scattered by 12%. For 24 of bare vacancies, the root mean square difference was 5% in HSE06 and DD-PBE0, 10% in r²SCAN and 14% in HISS.", "lab_check": "We found no measured barrier or rate that is known to be this defect's, so these values are unchecked. Models of films' anneals and transistors' drift that were built on like calculations have missed their tests against measurements.", "cell": {"name": "cell 3", "atoms": "In32 Ga16 Zn24 O96", "side_Å": 13.0, "film's_density_g/cm³": 6.04, "defects_per_cm³": "5e+20"}, "search": "677 relaxations and 628 tried hops gave 522 minima and 322 saddles that were kept. Of those, 7 sites and 9 tops were converged at 540 eV and kept, which in r²SCAN at 300 °C have 91% of the defect's time and 52% of the resistance. The main ones are given.", "lowest_sites": [{"site": "O 120 (In2Ga2)", "film's_change": {"furthest_move": "Zn by 1.35 Å", "move_over_0.5_Å": "3 Zn and 3 O", "bonds_broken": "1 In–O and 2 Zn–O", "bonds_made": "3 In–O and 3 Zn–O"}, "over_the_lowest_eV": {"r²SCAN": 0.0, "HSE06": 0.0, "DD-PBE0": 0.0, "HISS": 0.0, "HSE06, relaxed": 0.0}, "share_of_the_defect's_time_in_r²SCAN": {"100 °C": "67%", "400 °C": "39%"}, "notes": ["Here or in a minimum beside it the film itself has relaxed for good, for which 0.12 eV, from the search, was added to every method's energy."]}, {"site": "O 120 (In2Ga2)", "film's_change": {"furthest_move": "Zn by 1.30 Å", "move_over_0.5_Å": "3 Zn and 4 O", "bonds_broken": "2 In–O and 2 Zn–O", "bonds_made": "2 In–O and 3 Zn–O"}, "over_the_lowest_eV": {"r²SCAN": 0.04, "HSE06": 0.03, "DD-PBE0": 0.04, "HISS": 0.03, "HSE06, relaxed": 0.04}, "share_of_the_defect's_time_in_r²SCAN": {"100 °C": "9%", "400 °C": "10%"}, "notes": ["Here or in a minimum beside it the film itself has relaxed for good, for which 0.23 eV, from the search, was added to every method's energy."]}], "lowest_way_across_in_r²SCAN": {"steps": 10, "sites": "O 149 (In3Zn), O 134 (In2Zn2), O 148 (In2Zn2), O 120 (In2Ga2), O 140 (In2GaZn), O 149 (In3Zn)"}, "limiting_steps": [{"step": "the film rearranges about the defect", "top": "a saddle", "sites": ["In3Ga"], "O_moves_Å": 0.81, "film's_change": {"furthest_move": "O by 0.81 Å", "move_over_0.5_Å": "2 O and 1 Zn", "bonds_broken": "1 Zn–O", "bonds_made": "2 In–O and 1 Zn–O"}, "moving_O's_metals": "In at 2.07 Å (4 O), In at 2.11 Å (5 O), In at 2.43 Å (6 O)", "atoms_within_3.5_Å_of_the_moving_O_xyz": "O 0.00 0.00 0.00; In -1.39 -0.80 -1.31; In 1.96 0.12 -0.76; In 0.09 2.23 0.96; Zn -1.00 -2.04 1.43; O 1.72 2.14 -0.33; O -2.43 -1.81 0.17; O -0.71 -0.92 3.00; O 2.36 -2.15 -0.47; O 1.50 1.83 2.53; O -3.16 0.90 1.09; O -1.72 3.03 -0.28", "imaginary_wavenumber_cm⁻¹": 73, "over_the_lowest_site_eV": {"r²SCAN": 1.63, "HSE06": 1.96, "DD-PBE0": 2.05, "HISS": 2.68, "HSE06, relaxed": 1.91}, "prefactor_from_r²SCAN's_lowest_site_THz": {"100 °C": 37000.0, "200 °C": 19000.0, "300 °C": 13000.0, "400 °C": 11000.0}, "share_of_the_network's_resistance_in_r²SCAN": {"100 °C": "86%", "400 °C": "38%"}}, {"step": "O moves into the vacancy", "top": "a saddle", "sites": ["In2GaZn", "In3Zn"], "O_moves_Å": 2.04, "film's_change": {"furthest_move": "O by 2.04 Å", "move_over_0.5_Å": "5 O, 1 Ga, 1 In and 1 Zn", "bonds_broken": "2 In–O, 1 Ga–O and 2 Zn–O", "bonds_made": "3 In–O, 1 Ga–O and 2 Zn–O"}, "moving_O's_metals": "In at 2.00 Å (5 O), In at 2.02 Å (5 O)", "atoms_within_3.5_Å_of_the_moving_O_xyz": "O 0.00 0.00 0.00; In 0.92 -0.72 1.63; In -1.34 1.50 -0.21; O -0.21 1.25 -2.10; Ga 1.59 1.10 -1.69; In -0.21 -0.97 -2.47; O 1.97 -0.73 -1.84; O -0.93 -0.41 2.81; O -2.02 -1.60 -1.69; O 2.92 -0.69 0.93; Zn -1.75 -2.67 -0.19; O 0.86 -2.86 1.35", "imaginary_wavenumber_cm⁻¹": 134, "over_the_lowest_site_eV": {"r²SCAN": 1.52, "HSE06": 1.5, "DD-PBE0": 1.51, "HISS": 1.54, "HSE06, relaxed": 1.49}, "prefactor_from_r²SCAN's_lowest_site_THz": {"100 °C": 5.0, "200 °C": 5.4, "300 °C": 5.6, "400 °C": 5.7}, "share_of_the_network's_resistance_in_r²SCAN": {"100 °C": "0%", "400 °C": "0%"}, "sets_the_barrier_in": ["r²SCAN"], "notes": ["Here or in a minimum beside it the film itself has relaxed for good, for which 0.17 eV, from the search, was added to every method's energy."]}, {"step": "O moves into the vacancy", "top": "a saddle", "sites": ["In2GaZn", "InGaZn"], "O_moves_Å": 2.05, "film's_change": {"furthest_move": "O by 2.05 Å", "move_over_0.5_Å": "4 O", "bonds_broken": "1 In–O", "bonds_made": "2 In–O"}, "moving_O's_metals": "Ga at 1.84 Å (4 O), Zn at 1.90 Å (4 O), In at 2.62 Å (6 O)", "atoms_within_3.5_Å_of_the_moving_O_xyz": "O 0.00 0.00 0.00; Ga -0.31 0.78 1.64; Zn 1.84 -0.35 -0.34; O -2.11 1.02 1.10; In -2.31 -1.13 0.48; O 1.33 -1.93 -1.47; O 0.25 -0.59 2.83; O 0.69 2.28 1.78; O -2.78 -0.15 -1.30; In -2.35 1.83 -0.94; Ga 0.39 -3.15 -0.40; In 1.80 2.67 -0.07; O -1.41 -2.87 -0.42; O 2.79 -1.23 1.30; O 3.15 1.10 -0.02; O 1.76 1.99 -2.15; Ga 1.53 -1.85 2.50", "imaginary_wavenumber_cm⁻¹": 105, "over_the_lowest_site_eV": {"r²SCAN": 1.64, "HSE06": 1.8, "DD-PBE0": 1.82, "HISS": 1.96, "HSE06, relaxed": 1.78}, "prefactor_from_r²SCAN's_lowest_site_THz": {"100 °C": 58.0, "200 °C": 53.0, "300 °C": 51.0, "400 °C": 49.0}, "share_of_the_network's_resistance_in_r²SCAN": {"100 °C": "0%", "400 °C": "0%"}}, {"step": "O moves into the vacancy", "top": "a saddle", "sites": ["In2Ga2", "In2GaZn"], "O_moves_Å": 2.11, "film's_change": {"furthest_move": "O by 2.11 Å", "move_over_0.5_Å": "3 O", "bonds_broken": "3 In–O", "bonds_made": "1 In–O, 2 Ga–O and 1 Zn–O"}, "moving_O's_metals": "Ga at 1.84 Å (4 O), In at 2.07 Å (5 O), In at 2.52 Å (6 O)", "atoms_within_3.5_Å_of_the_moving_O_xyz": "O 0.00 0.00 0.00; Ga -0.31 0.43 -1.76; In -1.35 -1.27 0.92; In 1.01 2.30 0.24; O 0.07 -1.34 -2.38; O 0.63 1.97 -1.84; O 0.04 1.96 2.00; Ga 1.37 -2.18 -1.26; O -0.30 -1.21 2.84; O -2.80 -1.30 -0.66; O -2.04 0.55 -2.40; Zn 1.42 -2.03 2.15; O 1.97 -2.62 0.37; O 2.94 1.59 -0.18", "imaginary_wavenumber_cm⁻¹": 57, "over_the_lowest_site_eV": {"r²SCAN": 1.51, "HSE06": 1.65, "DD-PBE0": 1.68, "HISS": 1.81, "HSE06, relaxed": 1.64}, "prefactor_from_r²SCAN's_lowest_site_THz": {"100 °C": 35.0, "200 °C": 32.0, "300 °C": 30.0, "400 °C": 30.0}, "share_of_the_network's_resistance_in_r²SCAN": {"100 °C": "0%", "400 °C": "0%"}, "sets_the_barrier_in": ["HISS"]}, {"step": "O moves into the vacancy", "top": "a saddle", "sites": ["In2GaZn", "InGaZn"], "O_moves_Å": 2.16, "film's_change": {"furthest_move": "O by 2.16 Å", "move_over_0.5_Å": "5 O and 1 Ga", "bonds_broken": "3 Ga–O and 2 Zn–O", "bonds_made": "2 In–O"}, "moving_O's_metals": "Ga at 1.85 Å (4 O), In at 2.07 Å (5 O), In at 2.55 Å (6 O)", "atoms_within_3.5_Å_of_the_moving_O_xyz": "O 0.00 0.00 0.00; Ga -0.35 0.46 -1.75; In -1.41 -1.20 0.92; In 0.97 2.34 0.26; O 0.00 -1.33 -2.36; O 0.58 2.01 -1.81; Ga 1.30 -2.15 -1.22; O -0.02 2.00 2.01; O -0.37 -1.17 2.85; O -2.87 -1.25 -0.65; O -2.08 0.58 -2.37; Zn 1.34 -1.99 2.18; O 1.92 -2.61 0.40; O 2.91 1.63 -0.15", "imaginary_wavenumber_cm⁻¹": 79, "over_the_lowest_site_eV": {"r²SCAN": 1.52, "HSE06": 1.63, "DD-PBE0": 1.65, "HISS": 1.73, "HSE06, relaxed": 1.63}, "prefactor_from_r²SCAN's_lowest_site_THz": {"100 °C": 21.0, "200 °C": 20.0, "300 °C": 20.0, "400 °C": 20.0}, "share_of_the_network's_resistance_in_r²SCAN": {"100 °C": "0%", "400 °C": "0%"}, "sets_the_barrier_in": ["HSE06", "HSE06, relaxed"]}, {"step": "the film rearranges about the defect", "top": "a saddle", "sites": ["In2GaZn"], "O_moves_Å": 0.87, "film's_change": {"furthest_move": "O by 1.04 Å", "move_over_0.5_Å": "3 O and 1 Ga", "bonds_broken": "2 Ga–O and 1 Zn–O", "bonds_made": "1 In–O, 2 Ga–O and 3 Zn–O"}, "moving_O's_metals": "Ga at 1.86 Å (5 O), In at 2.06 Å (5 O), Zn at 2.48 Å (5 O)", "atoms_within_3.5_Å_of_the_moving_O_xyz": "O 0.00 0.00 0.00; Ga 0.86 -1.25 -1.07; In -1.76 -0.52 0.94; Zn 1.05 -1.14 1.94; O -0.59 -0.74 -2.53; Ga -0.64 1.15 -2.39; O 1.93 -1.91 0.31; O -0.74 -0.40 2.89; O 0.34 2.52 -1.76; O -0.48 2.52 1.83; O -1.55 -2.64 0.91; O 2.20 -0.64 -2.26; In 0.65 3.17 0.23; O -3.23 -0.44 -0.62; O 1.91 0.51 2.71", "imaginary_wavenumber_cm⁻¹": 107, "over_the_lowest_site_eV": {"r²SCAN": 1.44, "HSE06": 1.62, "DD-PBE0": 1.66, "HISS": 1.86, "HSE06, relaxed": 1.62}, "prefactor_from_r²SCAN's_lowest_site_THz": {"100 °C": 61.0, "200 °C": 50.0, "300 °C": 45.0, "400 °C": 42.0}, "share_of_the_network's_resistance_in_r²SCAN": {"100 °C": "0%", "400 °C": "0%"}, "sets_the_barrier_in": ["DD-PBE0"]}], "long-range_barrier_eV": {"r²SCAN": 1.52, "HSE06": 1.63, "DD-PBE0": 1.66, "HISS": 1.81, "HSE06, relaxed": 1.63}, "its_range_across_methods": {"eV": 0.29, "percent_of_their_mean": 18}, "that_barrier_plus_the_lowest_site's_formation_energy_eV": {"r²SCAN": 3.04, "HSE06": 3.27, "DD-PBE0": 4.05, "HISS": 4.4, "HSE06, relaxed": 3.33}, "plainly_relaxed_vacancies_over_the_lowest_site_in_r²SCAN_eV": {"least": 0.0, "median": 1.64}, "level_(+2/0)_between_the_lowest_forms,_from_the_conduction_edge_eV": {"r²SCAN": 0.52, "HSE06": 0.35, "DD-PBE0": -0.01, "HISS": 0.03, "HSE06, relaxed": 0.32}, "diffusivity": {"100 °C": {"log10_of_D_in_cm²/s": {"r²SCAN": -19.7, "HSE06": -22.8, "DD-PBE0": -23.1, "HISS": -24.8, "HSE06, relaxed": -22.6}, "range_in_decades": 5.2, "log10_of_D_at_the_edge": {"r²SCAN": -19.7, "HSE06": -22.8, "DD-PBE0": -23.5, "HISS": -24.9, "HSE06, relaxed": -22.6}}, "200 °C": {"log10_of_D_in_cm²/s": {"r²SCAN": -15.5, "HSE06": -18.2, "DD-PBE0": -18.5, "HISS": -19.7, "HSE06, relaxed": -17.9}, "range_in_decades": 4.3, "log10_of_D_at_the_edge": {"r²SCAN": -15.5, "HSE06": -18.2, "DD-PBE0": -18.8, "HISS": -19.8, "HSE06, relaxed": -17.9}}, "300 °C": {"log10_of_D_in_cm²/s": {"r²SCAN": -12.8, "HSE06": -15.1, "DD-PBE0": -15.4, "HSE06, relaxed": -14.8}, "range_in_decades": 3.6, "log10_of_D_at_the_edge": {"r²SCAN": -12.8, "HSE06": -15.1, "HSE06, relaxed": -14.8}}, "400 °C": {"log10_of_D_in_cm²/s": {"r²SCAN": -11.0, "HSE06": -12.8, "DD-PBE0": -13.2, "HISS": -14.1, "HSE06, relaxed": -12.5}, "range_in_decades": 3.2, "log10_of_D_at_the_edge": {"r²SCAN": -11.0, "HSE06": -12.8, "DD-PBE0": -13.4, "HISS": -14.2, "HSE06, relaxed": -12.5}}}, "Arrhenius_fit_of_D": {"activation_energy_eV": {"r²SCAN": 1.45, "HSE06": 1.65, "DD-PBE0": 1.65, "HISS": 1.78, "HSE06, relaxed": 1.68}, "log10_of_D0_in_cm²/s": {"r²SCAN": -0.1, "HSE06": -0.5, "DD-PBE0": -0.9, "HISS": -0.8, "HSE06, relaxed": 0.0}}, "notes": ["The defect was undone at 54 minima of charge +2, and gains of up to 0.93 eV were added back at 116 of all 522. Without that, r²SCAN's barrier in the search would be 1.83 eV and not 1.51.", "At 1 of the converged sites and tops the run in relaxed HSE06 failed or moved away, so the HSE06 single point stands in, plus the others' mean change on relaxing."], "run_times": ["rough r²SCAN relaxations of a search, in our DFT code, 233 runs (168 atoms): 41 to 1,514 s each on 4 vCPUs (AMD EPYC, Intel Xeon).", "rough r²SCAN searches for saddles, from guesses or nudged elastic bands, with their descents, in our DFT code, 210 runs (167 atoms): 309 to 5,908 s each on 4 vCPUs (AMD EPYC, Intel Xeon).", "rough r²SCAN nudged elastic bands with twice the images, and their saddles and descents, in our DFT code (167 atoms): 747 s on 8 vCPUs (AMD EPYC).", "r²SCAN relaxation and single point, in our DFT code, 7 runs (167 atoms): 191 to 325 s each on 8 vCPUs (AMD EPYC).", "single points in HSE06, DD-PBE0, HISS, with the search for lower states, in our DFT code, 14 runs (167 atoms): 651 to 2,764 s each on 16 vCPUs (AMD EPYC, Intel Xeon).", "HSE06 relaxation and single point, in our DFT code, 2 runs (167 atoms): 24 to 28 s each on one H100.", "the whole cell's rough r²SCAN force constants, by finite differences, in our DFT code, 13 runs (167 atoms): 6,414 to 15,193 s each on 4 vCPUs (AMD EPYC, Intel Xeon).", "HSE06 relaxation and single point, in our DFT code, 5 runs (167 atoms): 375 to 1,083 s each on 16 vCPUs (AMD EPYC, Intel Xeon).", "single points in HSE06, DD-PBE0, HISS, with the search for lower states, in our DFT code, 2 runs (167 atoms): 45 to 50 s each on one H100.", "r²SCAN saddle search and single point, in our DFT code, 9 runs (167 atoms): 219 to 470 s each on 8 vCPUs (AMD EPYC, Intel Xeon).", "HSE06 saddle search and single point, in our DFT code, 7 runs (167 atoms): 677 to 2,605 s each on 16 vCPUs (AMD EPYC, Intel Xeon).", "the whole cell's rough r²SCAN force constants, by finite differences, in our DFT code, 3 runs (167 atoms): 135 to 158 s each on one H100.", "HSE06 saddle search and single point, in our DFT code (167 atoms): 35 s on one H100.", "the molecule O₂ in each method, in our DFT code (2 atoms): 291 s on 8 vCPUs (AMD EPYC)."]}